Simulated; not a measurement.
{"subject": "Segregation of Ag to the Σ3 (111)[1-10] symmetric tilt boundary of Cu (fcc)", "series": ["Guests at the Σ3 (111)[1-10] symmetric tilt boundary of Cu (fcc), in which the guest changes", "Ag at the grain boundaries of Cu (fcc), in which the boundary changes", "Ag at the Σ3 (111)[1-10] symmetric tilt boundary of fcc metals, in which the host changes"], "method": "Plane-wave PAW r²SCAN, at a cutoff of 450 eV, with no spin–orbit coupling, zero-point energy or entropy. The periodic cell has 144 sites and one guest for every 0.66 nm² of the boundary, 8.8 Å from its images. Its size is fixed, and its second boundary, whose atoms are held, is 12.4 Å away. The learned potential PET-MAD proposed forms at the boundary from 15 starts. r²SCAN relaxed 2 of those forms, mostly the likeliest to be lowest. The perfect crystal, in a cell of 108 sites, was searched likewise. The starts had the guest both on sites and in holes, and an atom that it replaces goes to the perfect crystal. A guest beside a vacancy wasn't tried, and a large one may lie lower there. Relaxations ran to 0.015 eV/Å, looser than the program's default, on 6 k-points with a Gaussian smearing of 0.25 eV. Each energy is a single point on 35 k-points, at a smearing of 0.15 eV, with a search for lower electronic states, extrapolated to no smearing. In those the program solves a few k-points and interpolates to the rest, which isn't its default, and the search's trials take a coarser mesh. The other cells' meshes are about as dense. The other methods are such single points on r²SCAN's lowest structures, scaled to their own volume of Cu: PBEsol (360 eV, lengths × 0.9964) and RPBE (360 eV, lengths × 1.0269). Neighbours are an element's atoms up to 1.25 times as far as its nearest. A segregation energy is a form's energy less that of the guest's lowest form in the perfect crystal, so a negative one means that the boundary binds it. Whether the guest would dissolve or precipitate isn't tested.", "known_errors": "In our tests on 14 cases in metals, twice the area moved the lowest segregation energy by 0.04 eV on average (6% of the mean size, and at most 0.20 eV), and the change in the work of separation by 0.05 eV on average (5% of the mean size, and at most 0.39 eV). Harder searches on other potentials found a form over 0.05 eV lower, in the bulk or at the boundary, in none of 40 random cases, and on the faces in 1 of 40.", "lab_check": "This sort missed its lab check, of segregation energies in metals. Differences between guests' enthalpies in one metal were off by 0.43 eV, or 139% of their measured size. The median of three of our higher-energy boundaries stood for a polycrystal. Ours is the lowest site's energy at 0 K, while a measurement is made hot, and averages over many sites.", "clean_boundary": {"method": "r²SCAN", "crystal": "fcc", "sigma": 3, "disorientation_deg": 60.0, "energy_J_m2": 0.024, "excess_volume_A": -0.0, "work_of_separation_J_m2": 3.15, "roomiest_hole_radius_A": 1.79, "roomiest_hole_radius_in_the_bulk_A": 1.79, "repeat_in_coincidence_cells": 1, "found_by": "A search of 3,379 trials on interatomic potentials, ranked by the learned PET-MAD, varied the grains' slide, the boundary's number of atoms and its repeat, at the crystal's composition. r²SCAN relaxed the lowest candidates, and this is the lowest of those that ended soundly, or the simplest that ties with it."}, "in_the_perfect_crystal": [{"form": "in place of Cu", "r²SCAN": {"site_without_the_guest": {"neighbours": "12 Cu at a mean 2.53 Å", "Voronoi_volume_A3": 11.4}, "guest_to_neighbours_A": {"Cu": [2.59, 2.59, 2.59, 2.59, 2.59, 2.59, 2.59, 2.59, 2.59, 2.59, 2.59, 2.59]}, "guest_Voronoi_volume_A3": 12.3, "largest_move_of_the_host_A": 0.06, "guest_Bader_charge_e": -0.17}}], "at_the_boundary": [{"form": "in place of Cu, on the plane", "such_places_per_nm2": 18.06, "r²SCAN": {"site_without_the_guest": {"neighbours": "12 Cu at a mean 2.53 Å", "Voronoi_volume_A3": 11.4}, "guest_to_neighbours_A": {"Cu": [2.58, 2.58, 2.58, 2.59, 2.59, 2.59, 2.59, 2.6, 2.6, 2.6, 2.6, 2.6]}, "guest_Voronoi_volume_A3": 12.3, "largest_move_of_the_host_A": 0.1, "guest_Bader_charge_e": -0.17, "segregation_energy_eV": 0.0}}, {"form": "in place of Cu, 2.1 Å from the plane", "such_places_per_nm2": 36.13, "r²SCAN": {"site_without_the_guest": {"neighbours": "12 Cu at a mean 2.53 Å", "Voronoi_volume_A3": 11.4}, "guest_to_neighbours_A": {"Cu": [2.58, 2.58, 2.58, 2.58, 2.58, 2.58, 2.59, 2.59, 2.59, 2.6, 2.6, 2.6]}, "guest_Voronoi_volume_A3": 12.3, "largest_move_of_the_host_A": 0.09, "guest_Bader_charge_e": -0.17, "segregation_energy_eV": 0.01}}], "lowest_form": {"segregation_energy_eV": {"r²SCAN": 0.0, "PBEsol": 0.0, "RPBE": 0.0}, "agreement": "In r²SCAN, PBEsol and RPBE the value is within 0.05 eV of zero."}, "cohesion": {"method": "The cell is parted at the weakest cut that was found for the clean boundary (others may be as weak) by 13 Å of vacuum, with a dipole correction, and relaxed. The change in the work of separation is the guest's energy on the faces less that in its lowest form at the boundary (Rice and Wang's measure), so a positive one strengthens it and a negative one embrittles it. This is ideal brittle parting, with no plasticity, and it matters only as far as the guest gathers there. r²SCAN relaxed 3 of the potential's forms on the faces.", "lab_check": "This sort passed its lab check, of the sign of a guest's effect on cohesion in metals. Most of those measurements are loose, and the size of the change is unchecked.", "with_the_guest_in_its_lowest_form_on_or_just_under_either_face": {"form": "in place of Cu, 0.3 Å beyond the outermost plane of a face", "r²SCAN": {"site_without_the_guest": {"neighbours": "9 Cu at a mean 2.52 Å"}, "guest_off_that_site_A": 0.32, "guest_to_neighbours_A": {"Cu": [2.6, 2.6, 2.6, 2.6, 2.6, 2.6, 2.75, 2.75, 2.75]}, "largest_move_of_the_host_A": 0.06, "guest_Bader_charge_e": -0.13, "change_in_work_function_eV": -0.02, "segregation_energy_eV": -0.58}, "change_in_work_of_separation_eV_per_guest": {"r²SCAN": -0.58, "PBEsol": -0.54, "RPBE": -0.5}, "at_this_coverage": {"r²SCAN": {"J_m2": -0.14, "percent_of_the_clean_work": -4.4}}, "agreement": "The methods agree on the sign. In r²SCAN, PBEsol and RPBE it lowers the work of separation of the boundary. They span 0.08 eV, or 14% of the largest."}, "with_the_guest_left_where_that_cut_finds_it": "the same form"}, "structure": {"about": "The lowest form at the boundary, relaxed in r²SCAN, in Å, from the guest outwards. The boundary is normal to z.", "cell": [[7.585, -4.379, 0.0], [7.585, 4.379, 0.0], [0.0, 0.0, 24.772]], "atoms": "Ag 0.00 0.00 0.00; Cu -2.58 0.01 0.00; Cu -1.30 2.23 0.00; Cu 1.30 2.23 0.00; Cu -1.28 -2.24 0.00; Cu 2.59 0.01 0.00; Cu 1.29 -2.24 0.00; Cu -1.29 0.74 2.13; Cu -1.29 0.74 -2.13; Cu 1.30 0.74 2.13; Cu 1.30 0.74 -2.13; Cu 0.01 -1.50 -2.13; Cu 0.01 -1.50 2.13; Cu 0.01 2.90 2.07; Cu 0.01 2.90 -2.07; Cu -2.51 -1.46 2.07; Cu -2.51 -1.46 -2.07; Cu 2.53 -1.46 -2.07; Cu 2.53 -1.46 2.07; Cu 0.00 4.37 0.00; Cu -3.78 -2.19 0.00; Cu 3.79 -2.19 0.00; Cu -3.79 0.73 2.08; Cu -3.79 0.73 -2.08; Cu 0.02 1.45 4.16; Cu -1.25 -0.74 4.16; Cu 0.02 1.45 -4.16; Cu -1.25 -0.74 -4.16; Cu 3.81 0.73 -2.08; Cu 3.81 0.73 2.08; Cu 1.28 -0.74 4.16; Cu 1.28 -0.74 -4.16; Cu -5.06 0.00 0.00; Cu 5.06 0.00 0.00; Cu -2.52 1.46 4.15; Cu -2.52 1.46 -4.16; Cu 2.56 1.46 4.15; Cu 2.55 1.46 -4.15; Cu 0.02 -2.94 4.15; Cu 0.02 -2.94 -4.15; Cu -5.03 -1.46 2.08; Cu -5.04 -1.46 -2.08; Cu -1.25 3.63 4.14; Cu -1.25 3.63 -4.14; Cu -3.77 -0.74 4.14; Cu -3.77 -0.74 -4.14; Cu 1.28 3.63 4.14; Cu 1.28 3.63 -4.14; Cu -2.51 -2.93 4.14; Cu -2.51 -2.93 -4.14; Cu 5.05 -1.46 -2.08; Cu 5.05 -1.46 2.08; Cu 3.80 -0.74 -4.14; Cu 3.80 -0.74 4.14; Cu 0.02 -0.01 6.21; Cu 0.02 -0.01 -6.21; Cu -6.31 0.71 2.08; Cu -6.31 0.71 -2.08; Cu -5.05 1.45 4.14; Cu -5.05 1.45 -4.14; Cu -1.25 2.18 6.21; Cu -2.51 -0.01 6.21; Cu -1.25 2.18 -6.21; Cu -2.51 -0.01 -6.21; Cu 6.33 0.71 -2.08; Cu 1.29 2.18 6.21; Cu 6.33 0.71 2.08; Cu 1.29 2.18 -6.21; Cu -1.24 -2.20 6.21; Cu -1.24 -2.20 -6.21; Cu 2.55 -0.01 6.21; Cu 1.28 -2.20 6.21; Cu 2.55 -0.01 -6.21; Cu 1.28 -2.20 -6.21; Cu 0.02 4.36 6.20; Cu -3.78 2.18 6.20; Cu 0.02 4.36 -6.20; Cu -3.78 2.18 -6.20; Cu -3.77 -2.20 6.20; Cu -3.77 -2.20 -6.20; Cu -5.04 -0.01 6.20; Cu -5.04 -0.01 -6.20; Cu 5.08 -0.01 6.20; Cu 5.08 -0.01 -6.20; Cu -1.24 0.71 8.27; Cu -1.24 0.71 -8.27; Cu 1.29 0.71 8.27; Cu 0.02 -1.48 8.27; Cu 1.29 0.71 -8.27; Cu 0.02 -1.48 -8.27; Cu 0.02 2.90 8.27; Cu 0.02 2.90 -8.27; Cu -2.50 -1.47 8.27; Cu -2.50 -1.48 -8.27; Cu 2.55 -1.47 8.27; Cu 2.55 -1.48 -8.27; Cu -2.51 2.90 8.26; Cu -3.77 0.72 8.26; Cu -2.51 2.90 -8.26; Cu -3.77 0.71 -8.26; Cu 2.55 2.91 8.26; Cu 2.55 2.90 -8.26; Cu 3.82 0.72 8.26; Cu 3.82 0.71 -8.26; Cu -6.30 0.71 8.26; Cu -6.30 0.71 -8.26; Cu 0.03 1.44 10.32; Cu -1.24 -0.75 10.32; Cu 0.03 1.44 -10.32; Cu -1.23 -0.75 -10.32; Cu 1.29 -0.75 10.32; Cu 1.29 -0.75 -10.32; Cu 6.34 0.71 8.26; Cu 6.34 0.71 -8.26; Cu -2.50 1.44 10.32; Cu -2.50 1.44 -10.32; Cu 2.56 1.44 10.32; Cu 0.03 -2.94 10.32; Cu 2.56 1.44 -10.32; Cu 0.03 -2.94 -10.32; Cu -1.24 3.63 10.32; Cu -3.76 -0.75 10.32; Cu -1.23 3.63 -10.32; Cu -3.76 -0.75 -10.32; Cu 1.29 3.63 10.32; Cu 1.29 3.63 -10.32; Cu 3.82 -0.75 10.32; Cu 3.82 -0.75 -10.32; Cu -5.03 1.44 10.32; Cu -5.03 1.44 -10.32; Cu 5.09 1.44 10.32; Cu 5.09 1.44 -10.32; Cu 0.04 -0.02 12.39; Cu -1.23 2.17 12.39; Cu -2.49 -0.02 12.39; Cu 1.30 2.17 12.39; Cu -1.23 -2.21 12.39; Cu 2.57 -0.02 12.39; Cu 1.30 -2.21 12.39; Cu -3.76 2.17 12.39; Cu 0.04 4.36 12.39; Cu 3.83 2.17 12.39; Cu -5.02 -0.02 12.39; Cu 5.09 -0.02 12.39"}, "run_times": ["relaxations with the learned potential PET-MAD, which propose the guest's sites, 3 runs (108 to 144 atoms): 132 to 470 s each on 16 vCPUs (AMD EPYC).", "r²SCAN relaxation, 8 runs (108 to 144 atoms): 87 to 381 s each on 8 vCPUs (AMD EPYC, Intel Xeon).", "r²SCAN single point, with a search for lower electronic states, in the DFT code, 5 runs (108 to 144 atoms): 354 to 921 s each on 16 vCPUs (AMD EPYC).", "r²SCAN single point, with a search for lower electronic states, in the DFT code, 2 runs (108 to 144 atoms): 40 to 80 s each on one H200.", "PBEsol stresses of the perfect crystal, for its lattice, in the DFT code (1 atoms): 4 s on 16 vCPUs (AMD EPYC).", "PBEsol single point, with a search for lower electronic states, in the DFT code, 2 runs (108 atoms): 292 to 319 s each on 8 vCPUs (AMD EPYC).", "RPBE stresses of the perfect crystal, for its lattice, in the DFT code (1 atoms): 5 s on 16 vCPUs (AMD EPYC).", "RPBE single point, with a search for lower electronic states, in the DFT code, 2 runs (108 atoms): 348 to 466 s each on 8 vCPUs (AMD EPYC).", "PBEsol single point, with a search for lower electronic states, in the DFT code, 3 runs (144 atoms): 23 to 38 s each on one H200.", "PBEsol single point, with a search for lower electronic states, in the DFT code (144 atoms): 351 s on 16 vCPUs (AMD EPYC).", "RPBE single point, with a search for lower electronic states, in the DFT code, 3 runs (144 atoms): 29 to 47 s each on one H200.", "RPBE single point, with a search for lower electronic states, in the DFT code (144 atoms): 362 s on 16 vCPUs (AMD EPYC).", "r²SCAN relaxation, 4 runs (144 to 145 atoms): 144 to 273 s each on 16 vCPUs (AMD EPYC, Intel Xeon).", "r²SCAN relaxation (144 atoms): 17 s on one H200."]}